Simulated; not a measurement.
{"material": "Fd-3m YPt₂(110) on R-3c Ba₃W₂O₉(11-23)", "family": "metals on semiconductors and insulators", "design": {"substrate": "Ba3W2O9", "film": "YPt2", "fit": 1}, "method": "One abrupt interface between two stoichiometric slabs in vacuum, at 0 K, with the film strained to the substrate. Indices are on the axes of each space group's standard setting. Each crystal was relaxed beforehand in r²SCAN+rVV10 in VASP. The learned potential PET-MAD ranked its faces and endings, and with D3 chose the arrangement, and but for magnetic metals and some other magnets set the film's thinning and inner displacements and each slab's far face, which DFT holds as they are. r²SCAN+rVV10 in our DFT code (PAW, 480 eV, dipole correction) relaxed up to 6 Å on each side of the interface, and the same atoms of each slab alone, for up to three pairs of endings. The values are those of the pair with the highest work of separation less the cost of its two cuts, which is the potential's less what the bare slabs gain in DFT. Band edges are those of the unstrained bulk crystals in HSE06, plus any spin–orbit shift from r²SCAN in VASP, lined up by the atoms' potentials in each slab's middle, and followed to the interface along any field there.", "check_against_measurements": {"summary": "The barriers were compared with published measurements on 249 pairs, whatever face was measured and with a pair's two barriers related by its measured gap, and were 0.45 eV off for electrons and 0.53 for holes (root mean square), with the largest misses on wide gaps. Their differences between two substrates under one metal beat predicting none, though for electrons only narrowly without the gaps of over 5 eV, but those between two metals on one substrate didn't: they were 0.44 eV off against 0.38, though 70% of those measured at 0.2 eV or more had the right sign. The works were compared with those of 62 pairs, mostly from liquid drops on ceramics or glass and then raised by 28% (the median by which the solid metals' calculated surface energies exceed their liquids' measured surface tensions), and were 0.76 J/m² too high on average, most of all on nitrides, SiC and diamond, and their differences were worse than predicting none (1.04 against 0.54 J/m²). The dipole is unchecked. Where two metals' barriers were calculated to differ by 0.65 eV or more, the measured difference was typically a third of that, so a ranking of metals is the calculation's, and may not hold in real contacts. The 25 electron barriers that were calculated at 0.6 eV or less, with 1.5 eV or more for holes, were 0.5 eV too low on average. About a fifth of the library was added after this comparison: most of its magnets, ordered alloys and semimetals, every crystal of over 24 atoms, and those with Pr, Nd or a noble gas. Eleven electron barriers with those metals, seven of them Cr's, were then 0.77 eV off, or 0.43 without Cr on BN, which was 2.2 eV too low. Three more were stopped unfinished.", "properties": {"electron barrier": {"bar": "missed, with an error in a change of substrate of 0.63 eV, against a bar of 0.40 and 1.31 for predicting no change", "least_change_taken_as_resolved": "0.65 eV"}, "hole barrier": {"bar": "missed, with an error in a change of substrate of 0.80 eV, against a bar of 0.40 and 1.71 for predicting no change", "least_change_taken_as_resolved": "0.8 eV"}}, "failed": {"a barrier's change between two metals on one substrate": "an error of 0.44 eV, against a bar of 0.40 and 0.38 for predicting no change", "work of separation": "an error in a change of 1.04 J/m², against a bar of 0.45 and 0.54 for predicting no change"}}, "known_limit": "Against measurements of liquid metals on crystals with a gap, this method's works of separation did worse than predicting no change. They are those of ideal, clean faces, and can be many times the measured ones, above all on diamond, SiC and nitrides.", "warnings": ["Only those faces of Ba₃W₂O₉ that have small cells were tried, so it may have one of lower energy.", "Nothing tests how far the two crystals would react in time, or whether this interface could be grown. Other faces, endings or oxygen contents can give very different values."], "caution": "Some of these results are doubtful; see the notes after them.", "substrate": {"formula": "Ba3W2O9", "space_group": "R-3c", "lattice_lengths_A": [10.1, 10.1, 13.839], "face": "(11-23)", "cells_in_the_ending": 1, "outer_planes_before_relaxing": "O, WO₅ at 0.7 Å, Ba₃WO₃ at 1.8 Å, Ba₃WO₃ at 2.3 Å (the cut goes through a plane of WO₆, and leaves it partly filled, with O)", "on_the_relaxed_bare_face": "each element's outermost atom lies at a depth of 0.0 Å for O, 1.1 Å for W and 1.6 Å for Ba", "hse06_gap_eV": 4.92, "r2scan_rvv10_gap_without_spin_orbit_coupling_eV": 3.89, "spin_orbit_coupling_included": true, "bare_ionisation_energy_eV": 7.41, "bare_electron_affinity_eV": 2.49}, "film": {"formula": "YPt2", "space_group": "Fd-3m", "lattice_lengths_A": [7.633, 7.633, 7.633], "face": "(110)", "cells_in_the_ending": 1, "outer_planes_before_relaxing": "Pt, Y₂Pt₂ at 1.3 Å, Pt₂ at 2.7 Å (the cut goes through a plane of Pt₂, and leaves it partly filled, with Pt)", "on_the_relaxed_bare_face": "each element's outermost atom lies at a depth of 0.0 Å for Pt and 0.9 Å for Y", "note": "The lattice lengths are the unstrained crystal's, and the bare levels the strained film's.", "bare_work_function_eV": 4.11}, "fit": "3 cells of YPt₂(110) on 1 of Ba₃W₂O₉(11-23), with [001] along [01-1-1], in 119.7 Å² and 258 atoms; the film is strained by +0.4% and −3.6% in the plane and +1.8% along its normal", "values": {"electron_barrier_eV": 0.81, "hole_barrier_eV": 4.11, "work_of_separation_J_per_m2": 1.38, "shortest_distance_across_A": 2.11, "interface_dipole_eV": 0.81}, "standard_errors": {"work_of_separation_J_per_m2": 0.02, "electron_barrier_eV": 0.07, "hole_barrier_eV": 0.07, "interface_dipole_eV": 0.35, "shortest_distance_across_A": 0.01}, "definitions": {"electron_barrier_eV": "The substrate's conduction edge less the Fermi level.", "hole_barrier_eV": "The Fermi level less the substrate's valence edge.", "work_of_separation_J_per_m2": "The energy to part the interface into two relaxed slabs, with the film still strained.", "shortest_distance_across_A": "The shortest distance between an atom of the substrate and one of the film.", "interface_dipole_eV": "How far joining raises the film's levels against the substrate's, from where a common vacuum level puts them.", "standard_errors": "Rough allowances for tied endings, a field in a slab, charge in r²SCAN's bands or a semimetal's gap on the k-mesh. They aren't statistical, and leave out the method's own error."}, "search": ["the learned potential PET-MAD, with D3's dispersion, relaxed 32 placings of 3 pairs of endings, and has a work of separation of 1.55 J/m² for this one", "Ba₃W₂O₉ ends, before relaxing and in one cell of its face, in O, WO₅ at 0.7 Å, Ba₃WO₃ at 1.8 Å, Ba₃WO₃ at 2.3 Å (the cut goes through a plane of WO₆, and leaves it partly filled, with O)", "YPt₂ ends, before relaxing and in one cell of its face, in Pt, Y₂Pt₂ at 1.3 Å, Pt₂ at 2.7 Å (the cut goes through a plane of Pt₂, and leaves it partly filled, with Pt)"], "other_endings": ["in the same DFT with YPt₂ ending in Y₂Pt₂, Pt₂ at 1.3 Å, Y₂Pt₂ at 2.7 Å, which ranks 0.05 J/m² behind: electron barrier 0.67 eV, hole barrier 4.25 eV, dipole +0.11 eV and work of separation 1.42 J/m², with a bare work function of 3.27 eV for YPt₂ and Y–O nearest across (its joined cell's furthest atom, of O, moved 2.68 Å; less sure, for a rearranged joined cell)", "in the same DFT with YPt₂ ending in Pt₂, Y₂Pt₂ at 1.3 Å, Pt₂ at 2.7 Å, which ranks 0.26 J/m² behind: electron barrier 0.99 eV, hole barrier 3.94 eV, dipole +1.05 eV and work of separation 1.21 J/m², with a bare work function of 4.53 eV for YPt₂ and Pt–O nearest across (its joined cell's furthest atom, of Y, moved 1.63 Å; less sure, for a rearranged joined cell)", "another pair of endings ties with the first, in this ranking or in the potential's alone, so its values could have come first"], "bonding": "shortest distance across 2.11 Å (Y–O, the film's atom first); contacts within 1.17 times their covalent radii and 0.7 Å of both atoms' shortest: Y–O 6.7 per nm² at 2.11–2.35 Å, Pt–W 3.3 per nm² at 2.57–3.35 Å, Pt–Ba 3.3 per nm² at 3.33–3.85 Å", "structure": {"cell_A": [[7.435, 0.0, 0.0], [-0.575, 16.093, 0.0], [0.0, 0.0, 50.4]], "symbols": "O W O O O O O Ba O Ba Ba W O O O O W Ba Ba O Ba O O O O O O W W O O O O O O Ba O Ba Ba W O O O O W Ba Ba O Ba O O O O O O W W O O O O O O Ba O Ba Ba W O O O O W Ba Ba O Ba O O O O O O W W O O O O O O Ba O Ba Ba W O O O O W Ba Ba O Ba O O O O O O W W O O O O O O Ba O Ba Ba W O O O O W Ba Ba O Ba O O O O O O W W O O O O O O Ba O Ba Ba W O O O O W Ba Ba O Ba O O O O O W O Pt Y Y Pt Pt Pt Pt Y Y Pt Pt Pt Pt Y Y Pt Pt Pt Pt Y Y Pt Pt Pt Pt Y Y Pt Pt Pt Pt Y Y Pt Pt Pt Pt Y Y Pt Pt Pt Pt Y Y Pt Pt Pt Pt Y Y Pt Pt Pt Pt Y Y Pt Pt Pt Pt Y Y Pt Pt Pt Pt Y Y Pt Pt Pt Pt Y Y Pt Pt Pt Pt Y Y Pt Pt Pt Pt Y Y Pt Pt Pt", "substrate_atoms": 168, "positions_from_the_learned_potential_A": [[3.88, 14.63, 7.31], [2.54, 15.01, 8.41], [2.79, 0.66, 8.53], [1.09, 14.01, 8.18], [3.67, 3.43, 8.59], [4.86, 6.16, 8.79], [-0.32, 11.53, 9.01], [5.94, 13.72, 8.85], [4.73, 10.42, 9.41], [3.36, 8.24, 9.98], [1.24, 2.84, 9.72], [4.27, 4.71, 9.67], [7.2, 0.21, 9.79], [2.37, 5.43, 9.9], [0.39, 9.07, 9.74], [3.26, 14.51, 9.99], [6.4, 10.2, 10.13], [7.0, 6.66, 10.52], [1.84, 12.05, 10.34], [5.88, 3.95, 10.18], [4.69, 1.32, 10.48], [3.37, 3.56, 11.32], [4.35, 5.9, 11.44], [5.69, 8.72, 11.19], [6.91, 11.18, 11.59], [2.02, 0.73, 11.43], [0.39, 14.21, 11.32], [-0.16, 15.94, 11.44], [2.47, 5.32, 11.96], [1.94, 7.06, 12.03], [0.88, 4.43, 11.95], [2.9, 9.93, 12.06], [4.11, 12.49, 12.14], [6.99, 1.62, 12.13], [5.44, 15.37, 12.1], [5.59, 3.98, 13.08], [4.51, 1.24, 13.18], [2.7, 14.68, 13.25], [0.4, 9.36, 13.25], [3.61, 11.14, 13.22], [6.71, 6.64, 13.27], [1.71, 11.99, 13.33], [0.01, 15.85, 13.54], [3.06, 5.02, 13.65], [6.11, 0.57, 13.7], [6.45, 13.12, 13.58], [1.82, 2.37, 13.73], [5.18, 10.41, 13.75], [4.18, 7.73, 13.77], [2.72, 10.13, 14.82], [3.72, 12.48, 14.82], [5.04, 15.32, 14.82], [6.74, 1.84, 14.83], [1.5, 7.25, 14.92], [0.4, 4.63, 14.93], [-0.09, 6.38, 14.94], [1.81, 11.91, 15.4], [1.33, 13.65, 15.41], [0.22, 11.04, 15.42], [2.99, 0.35, 15.51], [4.12, 2.96, 15.52], [6.44, 8.15, 15.52], [5.44, 5.8, 15.52], [4.99, 10.55, 16.57], [3.94, 7.84, 16.57], [2.72, 5.15, 16.6], [-0.12, 15.93, 16.6], [3.63, 1.62, 16.64], [6.14, 13.22, 16.67], [1.72, 2.44, 16.73], [0.0, 6.34, 17.02], [2.45, 11.64, 17.08], [5.53, 7.15, 17.1], [6.44, 3.62, 17.15], [1.27, 8.94, 17.15], [5.22, 0.94, 17.18], [3.6, 14.31, 17.18], [2.72, 0.62, 18.22], [3.72, 2.97, 18.22], [5.04, 5.81, 18.22], [6.17, 8.42, 18.23], [0.93, 13.83, 18.32], [-0.18, 11.21, 18.33], [6.77, 12.96, 18.35], [1.81, 2.4, 18.81], [1.33, 4.14, 18.82], [0.22, 1.53, 18.83], [2.42, 6.94, 18.92], [3.54, 9.55, 18.93], [5.86, 14.74, 18.93], [4.86, 12.39, 18.93], [4.99, 1.04, 19.97], [3.36, 14.42, 19.98], [2.15, 11.73, 20.01], [-0.12, 6.42, 20.01], [3.06, 8.21, 20.05], [6.14, 3.71, 20.07], [1.15, 9.02, 20.14], [6.87, 12.92, 20.42], [2.45, 2.13, 20.48], [4.96, 13.74, 20.51], [5.86, 10.21, 20.55], [0.69, 15.52, 20.55], [4.65, 7.52, 20.58], [3.6, 4.8, 20.58], [2.15, 7.21, 21.63], [3.15, 9.55, 21.63], [4.47, 12.4, 21.63], [5.59, 15.0, 21.64], [0.93, 4.32, 21.73], [7.26, 1.7, 21.74], [6.77, 3.45, 21.75], [1.24, 8.98, 22.21], [0.75, 10.73, 22.23], [7.08, 8.11, 22.24], [1.84, 13.52, 22.33], [3.54, 0.04, 22.33], [5.86, 5.23, 22.34], [4.86, 2.88, 22.34], [4.44, 7.66, 23.28], [3.34, 4.97, 23.47], [2.19, 2.17, 23.27], [6.76, 12.98, 23.34], [2.48, 14.79, 23.44], [5.55, 10.31, 23.5], [0.6, 15.62, 23.53], [6.89, 3.44, 23.87], [1.88, 8.67, 23.9], [4.95, 4.26, 23.92], [5.89, 0.67, 23.87], [0.7, 6.01, 23.87], [4.06, 14.08, 23.98], [3.05, 11.41, 23.85], [1.55, 13.79, 25.02], [3.19, 0.02, 25.05], [4.46, 2.92, 25.05], [5.59, 5.48, 25.09], [0.31, 10.91, 25.13], [6.71, 8.27, 25.16], [6.19, 9.99, 25.16], [0.65, 15.53, 25.58], [0.82, 1.21, 25.58], [6.47, 14.74, 25.56], [1.92, 4.06, 26.38], [3.06, 6.85, 26.61], [5.26, 11.86, 25.8], [4.24, 9.48, 25.68], [3.82, 14.21, 26.7], [2.7, 11.49, 26.74], [1.55, 8.95, 26.74], [6.76, 3.42, 26.65], [2.31, 5.44, 27.45], [5.64, 1.07, 27.02], [0.55, 6.2, 27.39], [6.25, 9.99, 27.2], [1.28, 15.25, 27.29], [4.32, 10.81, 27.2], [5.5, 7.38, 27.7], [0.0, 12.57, 27.46], [3.93, 4.89, 28.24], [3.11, 1.75, 27.2], [3.1, 2.5, 29.92], [3.81, 9.46, 28.38], [4.76, 11.98, 28.54], [0.24, 1.64, 28.36], [6.06, 14.8, 28.21], [6.24, 0.37, 28.62], [4.41, 0.0, 28.89], [1.12, 5.24, 43.09], [3.68, 5.28, 42.06], [1.6, 2.57, 42.2], [6.37, 3.92, 41.76], [6.28, 6.63, 41.65], [4.25, 2.61, 41.02], [0.81, 5.24, 40.48], [0.04, 2.55, 39.19], [5.45, 5.18, 39.21], [2.76, 6.5, 39.23], [2.71, 3.82, 39.18], [0.91, 5.27, 37.8], [4.73, 2.56, 37.94], [3.67, 5.27, 36.51], [1.88, 2.55, 36.51], [6.49, 3.91, 36.51], [6.4, 6.59, 36.51], [4.6, 2.58, 35.32], [0.76, 5.28, 35.0], [0.18, 2.62, 33.66], [5.4, 5.32, 33.63], [2.66, 6.64, 33.73], [2.81, 3.95, 33.88], [1.05, 5.17, 32.22], [4.86, 2.64, 32.71], [3.67, 4.53, 30.43], [1.0, 2.53, 30.14], [6.34, 4.01, 31.07], [6.39, 6.65, 31.21], [0.93, 5.48, 29.62], [0.93, 10.6, 43.09], [3.48, 10.65, 42.06], [1.41, 7.93, 42.2], [6.18, 9.29, 41.76], [6.09, 12.0, 41.65], [4.06, 7.97, 41.02], [0.62, 10.61, 40.48], [-0.15, 7.92, 39.19], [5.26, 10.55, 39.21], [2.57, 11.87, 39.23], [2.52, 9.18, 39.18], [0.72, 10.64, 37.8], [4.54, 7.93, 37.94], [3.48, 10.63, 36.51], [1.69, 7.92, 36.51], [6.3, 9.27, 36.51], [6.2, 11.96, 36.51], [4.55, 7.88, 35.1], [0.65, 10.62, 35.18], [-0.16, 7.94, 33.8], [5.19, 10.58, 33.62], [2.44, 11.97, 33.85], [2.61, 9.28, 33.94], [0.71, 10.47, 32.56], [4.35, 8.07, 32.19], [4.01, 10.68, 30.29], [1.76, 7.95, 31.05], [6.41, 9.25, 31.06], [6.42, 11.98, 31.29], [1.17, 10.67, 29.96], [0.74, 15.96, 43.09], [3.29, 16.01, 42.06], [1.22, 13.29, 42.2], [5.98, 14.65, 41.76], [6.47, 1.27, 41.65], [3.87, 13.34, 41.02], [0.42, 15.97, 40.48], [-0.35, 13.28, 39.19], [5.07, 15.91, 39.21], [2.95, 1.14, 39.23], [2.33, 14.55, 39.18], [0.53, 16.0, 37.8], [4.34, 13.29, 37.94], [3.28, 16.0, 36.51], [1.5, 13.28, 36.51], [6.11, 14.64, 36.51], [6.59, 1.23, 36.51], [4.28, 13.32, 35.16], [0.42, 15.99, 35.05], [-0.35, 13.3, 33.84], [5.07, 15.93, 33.74], [2.92, 1.24, 33.85], [2.39, 14.65, 33.75], [1.14, 0.01, 32.31], [4.27, 13.17, 32.35], [3.68, 0.56, 30.86], [1.67, 13.23, 31.16], [6.13, 14.58, 31.28], [6.37, 1.15, 31.18], [0.84, 15.42, 29.73]], "relaxed_positions_A": [[3.88, 14.63, 7.31], [2.54, 15.01, 8.41], [2.79, 0.66, 8.53], [1.09, 14.01, 8.18], [3.67, 3.43, 8.59], [4.86, 6.16, 8.79], [-0.32, 11.53, 9.01], [5.94, 13.72, 8.85], [4.73, 10.42, 9.41], [3.36, 8.24, 9.98], [1.24, 2.84, 9.72], [4.27, 4.71, 9.67], [7.2, 0.21, 9.79], [2.37, 5.43, 9.9], [0.39, 9.07, 9.74], [3.26, 14.51, 9.99], [6.4, 10.2, 10.13], [7.0, 6.66, 10.52], [1.84, 12.05, 10.34], [5.88, 3.95, 10.18], [4.69, 1.32, 10.48], [3.37, 3.56, 11.32], [4.35, 5.9, 11.44], [5.69, 8.72, 11.19], [6.91, 11.18, 11.59], [2.02, 0.73, 11.43], [0.39, 14.21, 11.32], [-0.16, 15.94, 11.44], [2.47, 5.32, 11.96], [1.94, 7.06, 12.03], [0.88, 4.43, 11.95], [2.9, 9.93, 12.06], [4.11, 12.49, 12.14], [6.99, 1.62, 12.13], [5.44, 15.37, 12.1], [5.59, 3.98, 13.08], [4.51, 1.24, 13.18], [2.7, 14.68, 13.25], [0.4, 9.36, 13.25], [3.61, 11.14, 13.22], [6.71, 6.64, 13.27], [1.71, 11.99, 13.33], [0.01, 15.85, 13.54], [3.06, 5.02, 13.65], [6.11, 0.57, 13.7], [6.45, 13.12, 13.58], [1.82, 2.37, 13.73], [5.18, 10.41, 13.75], [4.18, 7.73, 13.77], [2.72, 10.13, 14.82], [3.72, 12.48, 14.82], [5.04, 15.32, 14.82], [6.74, 1.84, 14.83], [1.5, 7.25, 14.92], [0.4, 4.63, 14.93], [-0.09, 6.38, 14.94], [1.81, 11.91, 15.4], [1.33, 13.65, 15.41], [0.22, 11.04, 15.42], [2.99, 0.35, 15.51], [4.12, 2.96, 15.52], [6.44, 8.15, 15.52], [5.44, 5.8, 15.52], [4.99, 10.55, 16.57], [3.94, 7.84, 16.57], [2.72, 5.15, 16.6], [-0.12, 15.93, 16.6], [3.63, 1.62, 16.64], [6.14, 13.22, 16.67], [1.72, 2.44, 16.73], [0.0, 6.34, 17.02], [2.45, 11.64, 17.08], [5.53, 7.15, 17.1], [6.44, 3.62, 17.15], [1.27, 8.94, 17.15], [5.22, 0.94, 17.18], [3.6, 14.31, 17.18], [2.72, 0.62, 18.22], [3.72, 2.97, 18.22], [5.04, 5.81, 18.22], [6.17, 8.42, 18.23], [0.93, 13.83, 18.32], [-0.18, 11.21, 18.33], [6.77, 12.96, 18.35], [1.81, 2.4, 18.81], [1.33, 4.14, 18.82], [0.22, 1.53, 18.83], [2.42, 6.94, 18.92], [3.54, 9.55, 18.93], [5.86, 14.74, 18.93], [4.86, 12.39, 18.93], [4.99, 1.04, 19.97], [3.36, 14.42, 19.98], [2.15, 11.73, 20.01], [-0.12, 6.42, 20.01], [3.06, 8.21, 20.05], [6.14, 3.71, 20.07], [1.15, 9.02, 20.14], [6.87, 12.92, 20.42], [2.45, 2.13, 20.48], [4.96, 13.74, 20.51], [5.86, 10.21, 20.55], [0.69, 15.52, 20.55], [4.65, 7.52, 20.58], [3.6, 4.8, 20.58], [2.15, 7.21, 21.63], [3.15, 9.55, 21.63], [4.47, 12.4, 21.63], [5.59, 15.0, 21.64], [0.93, 4.32, 21.73], [7.26, 1.7, 21.74], [6.77, 3.45, 21.75], [1.24, 8.98, 22.21], [0.75, 10.73, 22.23], [7.08, 8.11, 22.24], [1.84, 13.52, 22.33], [3.54, 0.04, 22.33], [5.86, 5.23, 22.34], [4.86, 2.88, 22.34], [4.45, 7.68, 23.36], [3.34, 4.98, 23.44], [2.16, 2.17, 23.36], [6.74, 13.02, 23.42], [2.49, 14.79, 23.45], [5.56, 10.36, 23.46], [0.6, 15.63, 23.51], [6.86, 3.44, 23.85], [1.88, 8.67, 23.88], [4.94, 4.26, 23.92], [5.87, 0.72, 23.99], [0.68, 6.0, 24.02], [4.06, 14.07, 23.98], [3.02, 11.42, 23.93], [1.53, 13.8, 25.0], [3.19, 0.03, 25.03], [4.42, 2.92, 25.02], [5.56, 5.5, 25.08], [0.37, 10.92, 25.08], [6.7, 8.28, 25.04], [6.25, 10.01, 25.12], [0.64, 15.54, 25.59], [0.82, 1.22, 25.56], [6.45, 14.78, 25.55], [1.84, 4.02, 26.34], [3.18, 6.92, 26.8], [5.32, 11.88, 25.77], [4.27, 9.52, 25.61], [3.82, 14.22, 26.79], [2.74, 11.52, 26.73], [1.59, 8.91, 26.81], [6.72, 3.52, 26.82], [2.23, 5.46, 27.38], [5.63, 1.17, 27.0], [0.63, 6.33, 26.83], [6.3, 9.97, 27.12], [1.27, 15.26, 27.27], [4.37, 10.82, 27.16], [5.56, 7.32, 27.69], [0.04, 12.54, 27.53], [3.9, 4.7, 28.07], [3.09, 1.84, 27.25], [3.15, 2.4, 29.94], [3.88, 9.47, 28.31], [4.82, 11.96, 28.5], [0.31, 1.62, 28.35], [6.12, 14.8, 28.21], [6.26, 0.39, 28.57], [4.43, -0.01, 28.84], [1.13, 5.18, 43.12], [3.69, 5.23, 42.09], [1.61, 2.51, 42.23], [6.38, 3.86, 41.79], [6.29, 6.57, 41.68], [4.26, 2.55, 41.05], [0.82, 5.18, 40.51], [0.05, 2.49, 39.22], [5.46, 5.13, 39.24], [2.77, 6.45, 39.26], [2.72, 3.76, 39.21], [0.92, 5.21, 37.83], [4.74, 2.5, 37.97], [3.68, 5.21, 36.54], [1.89, 2.49, 36.54], [6.51, 3.85, 36.54], [6.41, 6.53, 36.54], [4.58, 2.53, 35.33], [0.86, 5.23, 35.14], [0.17, 2.55, 33.72], [5.38, 5.29, 33.57], [2.64, 6.59, 33.71], [2.8, 3.91, 33.84], [0.83, 5.19, 32.39], [4.9, 2.61, 32.72], [3.76, 4.46, 30.24], [1.05, 2.43, 30.18], [6.38, 3.91, 31.03], [6.38, 6.58, 31.08], [1.08, 5.34, 29.67], [0.94, 10.54, 43.12], [3.49, 10.59, 42.09], [1.42, 7.87, 42.23], [6.19, 9.23, 41.79], [6.1, 11.94, 41.68], [4.07, 7.91, 41.05], [0.63, 10.55, 40.51], [-0.14, 7.86, 39.22], [5.27, 10.49, 39.24], [2.58, 11.81, 39.26], [2.53, 9.12, 39.21], [0.73, 10.58, 37.83], [4.55, 7.87, 37.97], [3.49, 10.57, 36.54], [1.7, 7.86, 36.54], [6.31, 9.22, 36.54], [6.21, 11.9, 36.54], [4.54, 7.81, 35.1], [0.68, 10.56, 35.22], [-0.18, 7.9, 33.86], [5.17, 10.56, 33.59], [2.42, 11.91, 33.84], [2.61, 9.23, 33.95], [0.63, 10.37, 32.58], [4.4, 8.03, 32.19], [4.0, 10.62, 30.25], [1.78, 7.84, 31.1], [6.42, 9.18, 30.95], [6.39, 11.94, 31.25], [1.15, 10.61, 30.01], [0.75, 15.91, 43.12], [3.3, 15.96, 42.09], [1.23, 13.24, 42.23], [5.99, 14.59, 41.79], [6.48, 1.21, 41.68], [3.88, 13.28, 41.05], [0.44, 15.91, 40.51], [-0.34, 13.22, 39.22], [5.08, 15.85, 39.24], [2.96, 1.08, 39.26], [2.34, 14.49, 39.21], [0.54, 15.94, 37.83], [4.35, 13.23, 37.97], [3.29, 15.94, 36.54], [1.51, 13.22, 36.54], [6.12, 14.58, 36.54], [6.6, 1.17, 36.54], [4.27, 13.24, 35.17], [0.45, 15.96, 35.08], [-0.37, 13.25, 33.88], [5.08, 15.87, 33.74], [2.95, 1.18, 33.82], [2.38, 14.59, 33.78], [1.11, -0.06, 32.35], [4.25, 13.14, 32.34], [3.71, 0.44, 30.84], [1.65, 13.17, 31.23], [6.11, 14.55, 31.27], [6.34, 1.12, 31.12], [0.83, 15.35, 29.75]], "largest_force_eV_per_A": 0.032}, "notes_on_the_results": {"warnings": ["Ba₃W₂O₉'s bare levels, and so the dipole, are those of its partly filled plane, and may be far from a real surface's. So may the line-up, where the crystals hardly bond.", "The joined cell has rearranged, moving an atom of O in Ba₃W₂O₉ by 2.9 Å and an atom of Y in YPt₂ by 1.2 Å, and another search could end elsewhere.", "The crystals have begun to react or mix, and the values include that. These atoms have lost at least half of their shortest bonds to their own crystal, and are bonded to the other: 1 O of Ba₃W₂O₉ (from W to Y)."]}, "run_times": ["structure search with the learned potential PET-MAD and D3 (258 atoms): 853 s on 16 vCPUs (AMD EPYC).", "r²SCAN+rVV10 potentials and edges of a bulk crystal in our DFT code (28 atoms): 11 s on 16 vCPUs (Intel Xeon).", "HSE06 band edges of a bulk crystal in our DFT code (28 atoms): 9 s on 60 vCPUs (AMD EPYC).", "r²SCAN+rVV10 relaxation of a slab in our DFT code, 7 runs (90 to 258 atoms): 210 to 2,536 s each on 16 vCPUs (Intel Xeon).", "r²SCAN+rVV10 single point of a slab in our DFT code, 3 runs (258 atoms): 487 to 540 s each on 60 vCPUs (Intel Xeon).", "r²SCAN+rVV10 single point of a slab in our DFT code, 4 runs (90 to 168 atoms): 107 to 206 s each on 16 vCPUs (Intel Xeon)."]}